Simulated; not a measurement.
{"series": "Solutes and the host's own atoms diffusing along the coincidence interface of Rh(111) with two sheets of graphene", "what_changes": "the moving element", "about": "These values are gathered from the members' own records, and the series may have further members that aren't given here. A pair of members is compared in the methods that have both. The methods disagree on it if two put it in opposite orders, each by more than any stated margin, and it's otherwise too close to tell if one is within that margin. Signs are counted likewise. A percentage is null where the mean size is within the margin. Agreement between methods doesn't show that they're right.", "quantities": [{"quantity": "activation energy in the easiest direction, in eV", "methods_and_checks": ["r²SCAN+rVV10 forms and saddles in the DFT code, from a learned potential's search, with the other methods as single points on those structures, scaled to their own lattices. They're at 0 K, with one defect in a small periodic cell. Each activation energy counts from the lowest state in its own cell, so an interface that binds the mover can have a higher one than the crystal and still carry more. H, B, C, N and O were made to travel only as interstitials. Guests weren't tried inside the liner or cap. This sort missed its lab check, of activation energies along wires' interfaces. Differences between liners or caps were off by 0.39 eV, or 128% of their measured size. Real liners and caps are often amorphous, and ours are crystals."], "members": [{"member": "H", "note": "For H on a site, at the interface: in RPBE+D4, the program warns that its dispersion energy in the cell without the defect may not compare with other structures'. For H on a site, at the interface: in RPBE+D4, the program warns that its dispersion energy at its lowest form may not compare with other structures'. For H as an interstitial, at the interface: in RPBE+D4, the program warns that its dispersion energy in the cell without the defect may not compare with other structures'. For H as an interstitial, at the interface: in RPBE+D4, the program warns that its dispersion energy at its lowest form may not compare with other structures'. For H as an interstitial, at the interface: in RPBE+D4, the program warns that its dispersion energy at its highest point along [-101] may not compare with other structures'.", "r²SCAN+rVV10": 0.2, "rev-vdW-DF2": 0.17, "RPBE+D4": 0.22}, {"member": "B", "note": "For B on a site, at the interface: in RPBE+D4, the program warns that its dispersion energy in the cell without the defect may not compare with other structures'. For B on a site, at the interface: in RPBE+D4, the program warns that its dispersion energy at its lowest form may not compare with other structures'. For B as an interstitial, at the interface: in RPBE+D4, the program warns that its dispersion energy in the cell without the defect may not compare with other structures'. For B as an interstitial, at the interface: in RPBE+D4, the program warns that its dispersion energy at its lowest form may not compare with other structures'. For B as an interstitial, at the interface: in RPBE+D4, the program warns that its dispersion energy at its highest point along [-101] may not compare with other structures'.", "r²SCAN+rVV10": 0.69, "rev-vdW-DF2": 0.6, "RPBE+D4": 0.97}, {"member": "C", "note": "For C on a site, at the interface: in RPBE+D4, the program warns that its dispersion energy in the cell without the defect may not compare with other structures'. For C on a site, at the interface: in RPBE+D4, the program warns that its dispersion energy at its lowest form may not compare with other structures'. For C as an interstitial, at the interface: in RPBE+D4, the program warns that its dispersion energy in the cell without the defect may not compare with other structures'. For C as an interstitial, at the interface: in RPBE+D4, the program warns that its dispersion energy at its lowest form may not compare with other structures'. For C as an interstitial, at the interface: in RPBE+D4, the program warns that its dispersion energy at its highest point along [-101] may not compare with other structures'.", "r²SCAN+rVV10": 0.81, "rev-vdW-DF2": 0.82, "RPBE+D4": 0.84}, {"member": "O", "note": "For O on a site, at the interface: in RPBE+D4, the program warns that its dispersion energy in the cell without the defect may not compare with other structures'. For O on a site, at the interface: in RPBE+D4, the program warns that its dispersion energy at its lowest form may not compare with other structures'. For O as an interstitial, at the interface: in RPBE+D4, the program warns that its dispersion energy in the cell without the defect may not compare with other structures'. For O as an interstitial, at the interface: in RPBE+D4, the program warns that its dispersion energy at its lowest form may not compare with other structures'. For O as an interstitial, at the interface: in RPBE+D4, the program warns that its dispersion energy at its highest point along [-101] may not compare with other structures'.", "r²SCAN+rVV10": 0.82, "rev-vdW-DF2": 0.73, "RPBE+D4": 0.86}, {"member": "F", "note": "For F on a site, at the interface: in RPBE+D4, the program warns that its dispersion energy in the cell without the defect may not compare with other structures'. For F on a site, at the interface: in RPBE+D4, the program warns that its dispersion energy at its lowest form may not compare with other structures'. For F as an interstitial, at the interface: in RPBE+D4, the program warns that its dispersion energy in the cell without the defect may not compare with other structures'. For F as an interstitial, at the interface: in RPBE+D4, the program warns that its dispersion energy at its lowest form may not compare with other structures'. For F as an interstitial, at the interface: in RPBE+D4, the program warns that its dispersion energy at its highest point along [-101] may not compare with other structures'.", "r²SCAN+rVV10": 0.42, "rev-vdW-DF2": 0.35, "RPBE+D4": 0.45}, {"member": "Si", "note": "For Si on a site, at the interface: in RPBE+D4, the program warns that its dispersion energy in the cell without the defect may not compare with other structures'. For Si on a site, at the interface: in RPBE+D4, the program warns that its dispersion energy at its lowest form may not compare with other structures'. For Si in place of Rh, with one Rh vacancy, at the interface: in RPBE+D4, the program warns that its dispersion energy in the cell without the defect may not compare with other structures'. For Si in place of Rh, with one Rh vacancy, at the interface: in RPBE+D4, the program warns that its dispersion energy at its lowest form may not compare with other structures'. For Si as an interstitial, or on a site beside an interstitial Rh atom, at the interface: in RPBE+D4, the program warns that its dispersion energy in the cell without the defect may not compare with other structures'. For Si as an interstitial, or on a site beside an interstitial Rh atom, at the interface: in RPBE+D4, the program warns that its dispersion energy at its lowest form may not compare with other structures'. For Si as an interstitial, or on a site beside an interstitial Rh atom, at the interface: in RPBE+D4, the program warns that its dispersion energy at its highest point along [-101] may not compare with other structures'.", "r²SCAN+rVV10": 1.79, "rev-vdW-DF2": 1.69, "RPBE+D4": 2.09}, {"member": "P", "note": "For P on a site, at the interface: in RPBE+D4, the program warns that its dispersion energy in the cell without the defect may not compare with other structures'. For P on a site, at the interface: in RPBE+D4, the program warns that its dispersion energy at its lowest form may not compare with other structures'. For P in place of Rh, with one Rh vacancy, at the interface: in RPBE+D4, the program warns that its dispersion energy in the cell without the defect may not compare with other structures'. For P in place of Rh, with one Rh vacancy, at the interface: in RPBE+D4, the program warns that its dispersion energy at its lowest form may not compare with other structures'. For P as an interstitial, or on a site beside an interstitial Rh atom, at the interface: in RPBE+D4, the program warns that its dispersion energy in the cell without the defect may not compare with other structures'. For P as an interstitial, or on a site beside an interstitial Rh atom, at the interface: in RPBE+D4, the program warns that its dispersion energy at its lowest form may not compare with other structures'. For P as an interstitial, or on a site beside an interstitial Rh atom, at the interface: in RPBE+D4, the point that the search took for its top along [-101] lies under its lowest form or another point of that route, so no barrier is given, nor any value that this route might decide. For P as an interstitial, or on a site beside an interstitial Rh atom, at the interface: in RPBE+D4, the program warns that its dispersion energy at its highest point along [-101] may not compare with other structures'.", "r²SCAN+rVV10": 0.95, "rev-vdW-DF2": 0.98}, {"member": "Cl", "note": "For Cl on a site, at the interface: in RPBE+D4, the program warns that its dispersion energy in the cell without the defect may not compare with other structures'. For Cl on a site, at the interface: in RPBE+D4, the program warns that its dispersion energy at its lowest form may not compare with other structures'. For Cl in place of Rh, with one Rh vacancy, at the interface: in RPBE+D4, the program warns that its dispersion energy in the cell without the defect may not compare with other structures'. For Cl in place of Rh, with one Rh vacancy, at the interface: in RPBE+D4, the program warns that its dispersion energy at its lowest form may not compare with other structures'. For Cl as an interstitial, or on a site beside an interstitial Rh atom, at the interface: in RPBE+D4, the program warns that its dispersion energy in the cell without the defect may not compare with other structures'. For Cl as an interstitial, or on a site beside an interstitial Rh atom, at the interface: in RPBE+D4, the program warns that its dispersion energy at its lowest form may not compare with other structures'. For Cl as an interstitial, or on a site beside an interstitial Rh atom, at the interface: in RPBE+D4, the program warns that its dispersion energy at its highest point along [-101] may not compare with other structures'.", "r²SCAN+rVV10": 0.7, "rev-vdW-DF2": 0.64, "RPBE+D4": 0.76}, {"member": "Rh's own atoms", "note": "For the Rh vacancy, at the interface: in RPBE+D4, the program warns that its dispersion energy in the cell without the defect may not compare with other structures'. For the Rh vacancy, at the interface: in RPBE+D4, the program warns that its dispersion energy at its lowest form may not compare with other structures'. For the Rh interstitial, at the interface: in RPBE+D4, the program warns that its dispersion energy in the cell without the defect may not compare with other structures'. For the Rh interstitial, at the interface: in RPBE+D4, the program warns that its dispersion energy at its lowest form may not compare with other structures'. For the Rh interstitial, at the interface: in RPBE+D4, the program warns that its dispersion energy at its highest point along [-101] may not compare with other structures'.", "r²SCAN+rVV10": 2.04, "rev-vdW-DF2": 1.92, "RPBE+D4": 2.61}], "agreement": {"margin": 0.05, "all methods": {"on_each_member's_sign": {"agree": 9, "disagree": 0}, "on_each_pair's_order": {"agree": 32, "disagree": 2, "too_close_to_tell": 2}}, "rev-vdW-DF2 against r²SCAN+rVV10": {"on_each_member's_sign": {"agree": 9, "disagree": 0}, "on_each_pair's_order": {"agree": 34, "disagree": 0, "too_close_to_tell": 2}, "mean_difference": -0.0578, "mean_absolute_difference_as_percent_of_the_mean_size": 7.1, "mean_absolute_difference_in_changes_between_members_as_percent_of_their_mean_size": 8.9}, "RPBE+D4 against r²SCAN+rVV10": {"on_each_member's_sign": {"agree": 8, "disagree": 0}, "on_each_pair's_order": {"agree": 24, "disagree": 2, "too_close_to_tell": 2}, "mean_difference": 0.166, "mean_absolute_difference_as_percent_of_the_mean_size": 17.8, "mean_absolute_difference_in_changes_between_members_as_percent_of_their_mean_size": 29.5}}}, {"quantity": "segregation energy of the lowest state, in eV (negative where it's bound)", "methods_and_checks": ["r²SCAN+rVV10 forms and saddles in the DFT code, from a learned potential's search, with the other methods as single points on those structures, scaled to their own lattices. They're at 0 K, with one defect in a small periodic cell. Each activation energy counts from the lowest state in its own cell, so an interface that binds the mover can have a higher one than the crystal and still carry more. H, B, C, N and O were made to travel only as interstitials. Guests weren't tried inside the liner or cap. This sort missed its lab check, of activation energies along wires' interfaces. Differences between liners or caps were off by 0.39 eV, or 128% of their measured size. Real liners and caps are often amorphous, and ours are crystals."], "members": [{"member": "H", "note": "For H on a site, at the interface: in RPBE+D4, the program warns that its dispersion energy in the cell without the defect may not compare with other structures'. For H on a site, at the interface: in RPBE+D4, the program warns that its dispersion energy at its lowest form may not compare with other structures'. For H as an interstitial, at the interface: in RPBE+D4, the program warns that its dispersion energy in the cell without the defect may not compare with other structures'. For H as an interstitial, at the interface: in RPBE+D4, the program warns that its dispersion energy at its lowest form may not compare with other structures'. For H as an interstitial, at the interface: in RPBE+D4, the program warns that its dispersion energy at its highest point along [-101] may not compare with other structures'.", "r²SCAN+rVV10": -0.78, "rev-vdW-DF2": -0.76, "RPBE+D4": -0.55}, {"member": "B", "note": "For B on a site, at the interface: in RPBE+D4, the program warns that its dispersion energy in the cell without the defect may not compare with other structures'. For B on a site, at the interface: in RPBE+D4, the program warns that its dispersion energy at its lowest form may not compare with other structures'. For B as an interstitial, at the interface: in RPBE+D4, the program warns that its dispersion energy in the cell without the defect may not compare with other structures'. For B as an interstitial, at the interface: in RPBE+D4, the program warns that its dispersion energy at its lowest form may not compare with other structures'. For B as an interstitial, at the interface: in RPBE+D4, the program warns that its dispersion energy at its highest point along [-101] may not compare with other structures'.", "r²SCAN+rVV10": -0.48, "rev-vdW-DF2": -0.38, "RPBE+D4": -0.73}, {"member": "C", "note": "For C on a site, at the interface: in RPBE+D4, the program warns that its dispersion energy in the cell without the defect may not compare with other structures'. For C on a site, at the interface: in RPBE+D4, the program warns that its dispersion energy at its lowest form may not compare with other structures'. For C as an interstitial, at the interface: in RPBE+D4, the program warns that its dispersion energy in the cell without the defect may not compare with other structures'. For C as an interstitial, at the interface: in RPBE+D4, the program warns that its dispersion energy at its lowest form may not compare with other structures'. For C as an interstitial, at the interface: in RPBE+D4, the program warns that its dispersion energy at its highest point along [-101] may not compare with other structures'.", "r²SCAN+rVV10": -0.46, "rev-vdW-DF2": -0.41, "RPBE+D4": -0.39}, {"member": "O", "note": "For O on a site, at the interface: in RPBE+D4, the program warns that its dispersion energy in the cell without the defect may not compare with other structures'. For O on a site, at the interface: in RPBE+D4, the program warns that its dispersion energy at its lowest form may not compare with other structures'. For O as an interstitial, at the interface: in RPBE+D4, the program warns that its dispersion energy in the cell without the defect may not compare with other structures'. For O as an interstitial, at the interface: in RPBE+D4, the program warns that its dispersion energy at its lowest form may not compare with other structures'. For O as an interstitial, at the interface: in RPBE+D4, the program warns that its dispersion energy at its highest point along [-101] may not compare with other structures'.", "r²SCAN+rVV10": -3.02, "rev-vdW-DF2": -2.97, "RPBE+D4": -3.36}, {"member": "F", "note": "For F on a site, at the interface: in RPBE+D4, the program warns that its dispersion energy in the cell without the defect may not compare with other structures'. For F on a site, at the interface: in RPBE+D4, the program warns that its dispersion energy at its lowest form may not compare with other structures'. For F as an interstitial, at the interface: in RPBE+D4, the program warns that its dispersion energy in the cell without the defect may not compare with other structures'. For F as an interstitial, at the interface: in RPBE+D4, the program warns that its dispersion energy at its lowest form may not compare with other structures'. For F as an interstitial, at the interface: in RPBE+D4, the program warns that its dispersion energy at its highest point along [-101] may not compare with other structures'.", "r²SCAN+rVV10": -3.22, "rev-vdW-DF2": -3.06, "RPBE+D4": -3.46}, {"member": "Si", "note": "For Si on a site, at the interface: in RPBE+D4, the program warns that its dispersion energy in the cell without the defect may not compare with other structures'. For Si on a site, at the interface: in RPBE+D4, the program warns that its dispersion energy at its lowest form may not compare with other structures'. For Si in place of Rh, with one Rh vacancy, at the interface: in RPBE+D4, the program warns that its dispersion energy in the cell without the defect may not compare with other structures'. For Si in place of Rh, with one Rh vacancy, at the interface: in RPBE+D4, the program warns that its dispersion energy at its lowest form may not compare with other structures'. For Si as an interstitial, or on a site beside an interstitial Rh atom, at the interface: in RPBE+D4, the program warns that its dispersion energy in the cell without the defect may not compare with other structures'. For Si as an interstitial, or on a site beside an interstitial Rh atom, at the interface: in RPBE+D4, the program warns that its dispersion energy at its lowest form may not compare with other structures'. For Si as an interstitial, or on a site beside an interstitial Rh atom, at the interface: in RPBE+D4, the program warns that its dispersion energy at its highest point along [-101] may not compare with other structures'.", "r²SCAN+rVV10": -0.54, "rev-vdW-DF2": -0.57, "RPBE+D4": -0.47}, {"member": "P", "note": "For P on a site, at the interface: in RPBE+D4, the program warns that its dispersion energy in the cell without the defect may not compare with other structures'. For P on a site, at the interface: in RPBE+D4, the program warns that its dispersion energy at its lowest form may not compare with other structures'. For P in place of Rh, with one Rh vacancy, at the interface: in RPBE+D4, the program warns that its dispersion energy in the cell without the defect may not compare with other structures'. For P in place of Rh, with one Rh vacancy, at the interface: in RPBE+D4, the program warns that its dispersion energy at its lowest form may not compare with other structures'. For P as an interstitial, or on a site beside an interstitial Rh atom, at the interface: in RPBE+D4, the program warns that its dispersion energy in the cell without the defect may not compare with other structures'. For P as an interstitial, or on a site beside an interstitial Rh atom, at the interface: in RPBE+D4, the program warns that its dispersion energy at its lowest form may not compare with other structures'. For P as an interstitial, or on a site beside an interstitial Rh atom, at the interface: in RPBE+D4, the point that the search took for its top along [-101] lies under its lowest form or another point of that route, so no barrier is given, nor any value that this route might decide. For P as an interstitial, or on a site beside an interstitial Rh atom, at the interface: in RPBE+D4, the program warns that its dispersion energy at its highest point along [-101] may not compare with other structures'.", "r²SCAN+rVV10": -1.28, "rev-vdW-DF2": -1.22, "RPBE+D4": -1.16}, {"member": "Cl", "note": "For Cl on a site, at the interface: in RPBE+D4, the program warns that its dispersion energy in the cell without the defect may not compare with other structures'. For Cl on a site, at the interface: in RPBE+D4, the program warns that its dispersion energy at its lowest form may not compare with other structures'. For Cl in place of Rh, with one Rh vacancy, at the interface: in RPBE+D4, the program warns that its dispersion energy in the cell without the defect may not compare with other structures'. For Cl in place of Rh, with one Rh vacancy, at the interface: in RPBE+D4, the program warns that its dispersion energy at its lowest form may not compare with other structures'. For Cl as an interstitial, or on a site beside an interstitial Rh atom, at the interface: in RPBE+D4, the program warns that its dispersion energy in the cell without the defect may not compare with other structures'. For Cl as an interstitial, or on a site beside an interstitial Rh atom, at the interface: in RPBE+D4, the program warns that its dispersion energy at its lowest form may not compare with other structures'. For Cl as an interstitial, or on a site beside an interstitial Rh atom, at the interface: in RPBE+D4, the program warns that its dispersion energy at its highest point along [-101] may not compare with other structures'.", "r²SCAN+rVV10": -2.95, "rev-vdW-DF2": -2.84, "RPBE+D4": -2.94}], "agreement": {"margin": 0.05, "all methods": {"on_each_member's_sign": {"agree": 8, "disagree": 0}, "on_each_pair's_order": {"agree": 25, "disagree": 2, "too_close_to_tell": 1}}, "rev-vdW-DF2 against r²SCAN+rVV10": {"on_each_member's_sign": {"agree": 8, "disagree": 0}, "on_each_pair's_order": {"agree": 27, "disagree": 0, "too_close_to_tell": 1}, "mean_difference": 0.065, "mean_absolute_difference_as_percent_of_the_mean_size": 4.6, "mean_absolute_difference_in_changes_between_members_as_percent_of_their_mean_size": 4.9}, "RPBE+D4 against r²SCAN+rVV10": {"on_each_member's_sign": {"agree": 8, "disagree": 0}, "on_each_pair's_order": {"agree": 25, "disagree": 2, "too_close_to_tell": 1}, "mean_difference": -0.0412, "mean_absolute_difference_as_percent_of_the_mean_size": 10.4, "mean_absolute_difference_in_changes_between_members_as_percent_of_their_mean_size": 17.2}}}, {"quantity": "activation energy in the easiest direction less the perfect crystal's, in eV", "methods_and_checks": ["r²SCAN+rVV10 forms and saddles in the DFT code, from a learned potential's search, with the other methods as single points on those structures, scaled to their own lattices. They're at 0 K, with one defect in a small periodic cell. Each activation energy counts from the lowest state in its own cell, so an interface that binds the mover can have a higher one than the crystal and still carry more. H, B, C, N and O were made to travel only as interstitials. Guests weren't tried inside the liner or cap. This sort missed its lab check, of activation energies along wires' interfaces. Differences between liners or caps were off by 0.39 eV, or 128% of their measured size. Real liners and caps are often amorphous, and ours are crystals."], "members": [{"member": "H", "note": "For H on a site, at the interface: in RPBE+D4, the program warns that its dispersion energy in the cell without the defect may not compare with other structures'. For H on a site, at the interface: in RPBE+D4, the program warns that its dispersion energy at its lowest form may not compare with other structures'. For H as an interstitial, at the interface: in RPBE+D4, the program warns that its dispersion energy in the cell without the defect may not compare with other structures'. For H as an interstitial, at the interface: in RPBE+D4, the program warns that its dispersion energy at its lowest form may not compare with other structures'. For H as an interstitial, at the interface: in RPBE+D4, the program warns that its dispersion energy at its highest point along [-101] may not compare with other structures'.", "r²SCAN+rVV10": -0.21, "rev-vdW-DF2": -0.22, "RPBE+D4": -0.28}, {"member": "B", "note": "For B on a site, at the interface: in RPBE+D4, the program warns that its dispersion energy in the cell without the defect may not compare with other structures'. For B on a site, at the interface: in RPBE+D4, the program warns that its dispersion energy at its lowest form may not compare with other structures'. For B as an interstitial, at the interface: in RPBE+D4, the program warns that its dispersion energy in the cell without the defect may not compare with other structures'. For B as an interstitial, at the interface: in RPBE+D4, the program warns that its dispersion energy at its lowest form may not compare with other structures'. For B as an interstitial, at the interface: in RPBE+D4, the program warns that its dispersion energy at its highest point along [-101] may not compare with other structures'.", "r²SCAN+rVV10": -1.54, "rev-vdW-DF2": -1.5, "RPBE+D4": -1.42}, {"member": "C", "note": "For C on a site, at the interface: in RPBE+D4, the program warns that its dispersion energy in the cell without the defect may not compare with other structures'. For C on a site, at the interface: in RPBE+D4, the program warns that its dispersion energy at its lowest form may not compare with other structures'. For C as an interstitial, at the interface: in RPBE+D4, the program warns that its dispersion energy in the cell without the defect may not compare with other structures'. For C as an interstitial, at the interface: in RPBE+D4, the program warns that its dispersion energy at its lowest form may not compare with other structures'. For C as an interstitial, at the interface: in RPBE+D4, the program warns that its dispersion energy at its highest point along [-101] may not compare with other structures'.", "r²SCAN+rVV10": -0.87, "rev-vdW-DF2": -0.83, "RPBE+D4": -0.99}, {"member": "O", "note": "For O on a site, at the interface: in RPBE+D4, the program warns that its dispersion energy in the cell without the defect may not compare with other structures'. For O on a site, at the interface: in RPBE+D4, the program warns that its dispersion energy at its lowest form may not compare with other structures'. For O as an interstitial, at the interface: in RPBE+D4, the program warns that its dispersion energy in the cell without the defect may not compare with other structures'. For O as an interstitial, at the interface: in RPBE+D4, the program warns that its dispersion energy at its lowest form may not compare with other structures'. For O as an interstitial, at the interface: in RPBE+D4, the program warns that its dispersion energy at its highest point along [-101] may not compare with other structures'.", "r²SCAN+rVV10": -0.73, "rev-vdW-DF2": -0.69, "RPBE+D4": -0.58}, {"member": "F", "note": "For F on a site, at the interface: in RPBE+D4, the program warns that its dispersion energy in the cell without the defect may not compare with other structures'. For F on a site, at the interface: in RPBE+D4, the program warns that its dispersion energy at its lowest form may not compare with other structures'. For F as an interstitial, at the interface: in RPBE+D4, the program warns that its dispersion energy in the cell without the defect may not compare with other structures'. For F as an interstitial, at the interface: in RPBE+D4, the program warns that its dispersion energy at its lowest form may not compare with other structures'. For F as an interstitial, at the interface: in RPBE+D4, the program warns that its dispersion energy at its highest point along [-101] may not compare with other structures'.", "r²SCAN+rVV10": -2.08, "rev-vdW-DF2": -2.02, "RPBE+D4": -2.14}, {"member": "Si", "note": "For Si on a site, at the interface: in RPBE+D4, the program warns that its dispersion energy in the cell without the defect may not compare with other structures'. For Si on a site, at the interface: in RPBE+D4, the program warns that its dispersion energy at its lowest form may not compare with other structures'. For Si in place of Rh, with one Rh vacancy, at the interface: in RPBE+D4, the program warns that its dispersion energy in the cell without the defect may not compare with other structures'. For Si in place of Rh, with one Rh vacancy, at the interface: in RPBE+D4, the program warns that its dispersion energy at its lowest form may not compare with other structures'. For Si as an interstitial, or on a site beside an interstitial Rh atom, at the interface: in RPBE+D4, the program warns that its dispersion energy in the cell without the defect may not compare with other structures'. For Si as an interstitial, or on a site beside an interstitial Rh atom, at the interface: in RPBE+D4, the program warns that its dispersion energy at its lowest form may not compare with other structures'. For Si as an interstitial, or on a site beside an interstitial Rh atom, at the interface: in RPBE+D4, the program warns that its dispersion energy at its highest point along [-101] may not compare with other structures'.", "r²SCAN+rVV10": -1.3, "rev-vdW-DF2": -1.28, "RPBE+D4": -1.7}, {"member": "P", "note": "For P on a site, at the interface: in RPBE+D4, the program warns that its dispersion energy in the cell without the defect may not compare with other structures'. For P on a site, at the interface: in RPBE+D4, the program warns that its dispersion energy at its lowest form may not compare with other structures'. For P in place of Rh, with one Rh vacancy, at the interface: in RPBE+D4, the program warns that its dispersion energy in the cell without the defect may not compare with other structures'. For P in place of Rh, with one Rh vacancy, at the interface: in RPBE+D4, the program warns that its dispersion energy at its lowest form may not compare with other structures'. For P as an interstitial, or on a site beside an interstitial Rh atom, at the interface: in RPBE+D4, the program warns that its dispersion energy in the cell without the defect may not compare with other structures'. For P as an interstitial, or on a site beside an interstitial Rh atom, at the interface: in RPBE+D4, the program warns that its dispersion energy at its lowest form may not compare with other structures'. For P as an interstitial, or on a site beside an interstitial Rh atom, at the interface: in RPBE+D4, the point that the search took for its top along [-101] lies under its lowest form or another point of that route, so no barrier is given, nor any value that this route might decide. For P as an interstitial, or on a site beside an interstitial Rh atom, at the interface: in RPBE+D4, the program warns that its dispersion energy at its highest point along [-101] may not compare with other structures'.", "r²SCAN+rVV10": -1.37, "rev-vdW-DF2": -1.3}, {"member": "Cl", "note": "For Cl on a site, at the interface: in RPBE+D4, the program warns that its dispersion energy in the cell without the defect may not compare with other structures'. For Cl on a site, at the interface: in RPBE+D4, the program warns that its dispersion energy at its lowest form may not compare with other structures'. For Cl in place of Rh, with one Rh vacancy, at the interface: in RPBE+D4, the program warns that its dispersion energy in the cell without the defect may not compare with other structures'. For Cl in place of Rh, with one Rh vacancy, at the interface: in RPBE+D4, the program warns that its dispersion energy at its lowest form may not compare with other structures'. For Cl as an interstitial, or on a site beside an interstitial Rh atom, at the interface: in RPBE+D4, the program warns that its dispersion energy in the cell without the defect may not compare with other structures'. For Cl as an interstitial, or on a site beside an interstitial Rh atom, at the interface: in RPBE+D4, the program warns that its dispersion energy at its lowest form may not compare with other structures'. For Cl as an interstitial, or on a site beside an interstitial Rh atom, at the interface: in RPBE+D4, the program warns that its dispersion energy at its highest point along [-101] may not compare with other structures'.", "r²SCAN+rVV10": -2.26, "rev-vdW-DF2": -2.31, "RPBE+D4": -3.09}, {"member": "Rh's own atoms", "note": "For the Rh vacancy, at the interface: in RPBE+D4, the program warns that its dispersion energy in the cell without the defect may not compare with other structures'. For the Rh vacancy, at the interface: in RPBE+D4, the program warns that its dispersion energy at its lowest form may not compare with other structures'. For the Rh interstitial, at the interface: in RPBE+D4, the program warns that its dispersion energy in the cell without the defect may not compare with other structures'. For the Rh interstitial, at the interface: in RPBE+D4, the program warns that its dispersion energy at its lowest form may not compare with other structures'. For the Rh interstitial, at the interface: in RPBE+D4, the program warns that its dispersion energy at its highest point along [-101] may not compare with other structures'.", "r²SCAN+rVV10": -1.89, "rev-vdW-DF2": -1.88, "RPBE+D4": -2.07}], "agreement": {"margin": 0.05, "all methods": {"on_each_member's_sign": {"agree": 9, "disagree": 0}, "on_each_pair's_order": {"agree": 34, "disagree": 1, "too_close_to_tell": 1}}, "rev-vdW-DF2 against r²SCAN+rVV10": {"on_each_member's_sign": {"agree": 9, "disagree": 0}, "on_each_pair's_order": {"agree": 35, "disagree": 0, "too_close_to_tell": 1}, "mean_difference": 0.0244, "mean_absolute_difference_as_percent_of_the_mean_size": 2.8, "mean_absolute_difference_in_changes_between_members_as_percent_of_their_mean_size": 5.3}, "RPBE+D4 against r²SCAN+rVV10": {"on_each_member's_sign": {"agree": 8, "disagree": 0}, "on_each_pair's_order": {"agree": 27, "disagree": 1}, "mean_difference": -0.174, "mean_absolute_difference_as_percent_of_the_mean_size": 17.7, "mean_absolute_difference_in_changes_between_members_as_percent_of_their_mean_size": 40.5}}}, {"quantity": "activation energy of that mover's dilute flux in the easiest direction less the perfect crystal's, in eV (with the segregation energy counted)", "methods_and_checks": ["r²SCAN+rVV10 forms and saddles in the DFT code, from a learned potential's search, with the other methods as single points on those structures, scaled to their own lattices. They're at 0 K, with one defect in a small periodic cell. Each activation energy counts from the lowest state in its own cell, so an interface that binds the mover can have a higher one than the crystal and still carry more. H, B, C, N and O were made to travel only as interstitials. Guests weren't tried inside the liner or cap. This sort missed its lab check, of activation energies along wires' interfaces. Differences between liners or caps were off by 0.39 eV, or 128% of their measured size. Real liners and caps are often amorphous, and ours are crystals."], "members": [{"member": "H", "note": "For H on a site, at the interface: in RPBE+D4, the program warns that its dispersion energy in the cell without the defect may not compare with other structures'. For H on a site, at the interface: in RPBE+D4, the program warns that its dispersion energy at its lowest form may not compare with other structures'. For H as an interstitial, at the interface: in RPBE+D4, the program warns that its dispersion energy in the cell without the defect may not compare with other structures'. For H as an interstitial, at the interface: in RPBE+D4, the program warns that its dispersion energy at its lowest form may not compare with other structures'. For H as an interstitial, at the interface: in RPBE+D4, the program warns that its dispersion energy at its highest point along [-101] may not compare with other structures'.", "r²SCAN+rVV10": -0.99, "rev-vdW-DF2": -0.98, "RPBE+D4": -0.84}, {"member": "B", "note": "For B on a site, at the interface: in RPBE+D4, the program warns that its dispersion energy in the cell without the defect may not compare with other structures'. For B on a site, at the interface: in RPBE+D4, the program warns that its dispersion energy at its lowest form may not compare with other structures'. For B as an interstitial, at the interface: in RPBE+D4, the program warns that its dispersion energy in the cell without the defect may not compare with other structures'. For B as an interstitial, at the interface: in RPBE+D4, the program warns that its dispersion energy at its lowest form may not compare with other structures'. For B as an interstitial, at the interface: in RPBE+D4, the program warns that its dispersion energy at its highest point along [-101] may not compare with other structures'.", "r²SCAN+rVV10": -2.03, "rev-vdW-DF2": -1.88, "RPBE+D4": -2.15}, {"member": "C", "note": "For C on a site, at the interface: in RPBE+D4, the program warns that its dispersion energy in the cell without the defect may not compare with other structures'. For C on a site, at the interface: in RPBE+D4, the program warns that its dispersion energy at its lowest form may not compare with other structures'. For C as an interstitial, at the interface: in RPBE+D4, the program warns that its dispersion energy in the cell without the defect may not compare with other structures'. For C as an interstitial, at the interface: in RPBE+D4, the program warns that its dispersion energy at its lowest form may not compare with other structures'. For C as an interstitial, at the interface: in RPBE+D4, the program warns that its dispersion energy at its highest point along [-101] may not compare with other structures'.", "r²SCAN+rVV10": -1.32, "rev-vdW-DF2": -1.24, "RPBE+D4": -1.37}, {"member": "O", "note": "For O on a site, at the interface: in RPBE+D4, the program warns that its dispersion energy in the cell without the defect may not compare with other structures'. For O on a site, at the interface: in RPBE+D4, the program warns that its dispersion energy at its lowest form may not compare with other structures'. For O as an interstitial, at the interface: in RPBE+D4, the program warns that its dispersion energy in the cell without the defect may not compare with other structures'. For O as an interstitial, at the interface: in RPBE+D4, the program warns that its dispersion energy at its lowest form may not compare with other structures'. For O as an interstitial, at the interface: in RPBE+D4, the program warns that its dispersion energy at its highest point along [-101] may not compare with other structures'.", "r²SCAN+rVV10": -3.75, "rev-vdW-DF2": -3.67, "RPBE+D4": -3.94}, {"member": "F", "note": "For F on a site, at the interface: in RPBE+D4, the program warns that its dispersion energy in the cell without the defect may not compare with other structures'. For F on a site, at the interface: in RPBE+D4, the program warns that its dispersion energy at its lowest form may not compare with other structures'. For F as an interstitial, at the interface: in RPBE+D4, the program warns that its dispersion energy in the cell without the defect may not compare with other structures'. For F as an interstitial, at the interface: in RPBE+D4, the program warns that its dispersion energy at its lowest form may not compare with other structures'. For F as an interstitial, at the interface: in RPBE+D4, the program warns that its dispersion energy at its highest point along [-101] may not compare with other structures'.", "r²SCAN+rVV10": -5.3, "rev-vdW-DF2": -5.08, "RPBE+D4": -5.6}, {"member": "Si", "note": "For Si on a site, at the interface: in RPBE+D4, the program warns that its dispersion energy in the cell without the defect may not compare with other structures'. For Si on a site, at the interface: in RPBE+D4, the program warns that its dispersion energy at its lowest form may not compare with other structures'. For Si in place of Rh, with one Rh vacancy, at the interface: in RPBE+D4, the program warns that its dispersion energy in the cell without the defect may not compare with other structures'. For Si in place of Rh, with one Rh vacancy, at the interface: in RPBE+D4, the program warns that its dispersion energy at its lowest form may not compare with other structures'. For Si as an interstitial, or on a site beside an interstitial Rh atom, at the interface: in RPBE+D4, the program warns that its dispersion energy in the cell without the defect may not compare with other structures'. For Si as an interstitial, or on a site beside an interstitial Rh atom, at the interface: in RPBE+D4, the program warns that its dispersion energy at its lowest form may not compare with other structures'. For Si as an interstitial, or on a site beside an interstitial Rh atom, at the interface: in RPBE+D4, the program warns that its dispersion energy at its highest point along [-101] may not compare with other structures'.", "r²SCAN+rVV10": -1.84, "rev-vdW-DF2": -1.84, "RPBE+D4": -2.18}, {"member": "P", "note": "For P on a site, at the interface: in RPBE+D4, the program warns that its dispersion energy in the cell without the defect may not compare with other structures'. For P on a site, at the interface: in RPBE+D4, the program warns that its dispersion energy at its lowest form may not compare with other structures'. For P in place of Rh, with one Rh vacancy, at the interface: in RPBE+D4, the program warns that its dispersion energy in the cell without the defect may not compare with other structures'. For P in place of Rh, with one Rh vacancy, at the interface: in RPBE+D4, the program warns that its dispersion energy at its lowest form may not compare with other structures'. For P as an interstitial, or on a site beside an interstitial Rh atom, at the interface: in RPBE+D4, the program warns that its dispersion energy in the cell without the defect may not compare with other structures'. For P as an interstitial, or on a site beside an interstitial Rh atom, at the interface: in RPBE+D4, the program warns that its dispersion energy at its lowest form may not compare with other structures'. For P as an interstitial, or on a site beside an interstitial Rh atom, at the interface: in RPBE+D4, the point that the search took for its top along [-101] lies under its lowest form or another point of that route, so no barrier is given, nor any value that this route might decide. For P as an interstitial, or on a site beside an interstitial Rh atom, at the interface: in RPBE+D4, the program warns that its dispersion energy at its highest point along [-101] may not compare with other structures'.", "r²SCAN+rVV10": -2.65, "rev-vdW-DF2": -2.52}, {"member": "Cl", "note": "For Cl on a site, at the interface: in RPBE+D4, the program warns that its dispersion energy in the cell without the defect may not compare with other structures'. For Cl on a site, at the interface: in RPBE+D4, the program warns that its dispersion energy at its lowest form may not compare with other structures'. For Cl in place of Rh, with one Rh vacancy, at the interface: in RPBE+D4, the program warns that its dispersion energy in the cell without the defect may not compare with other structures'. For Cl in place of Rh, with one Rh vacancy, at the interface: in RPBE+D4, the program warns that its dispersion energy at its lowest form may not compare with other structures'. For Cl as an interstitial, or on a site beside an interstitial Rh atom, at the interface: in RPBE+D4, the program warns that its dispersion energy in the cell without the defect may not compare with other structures'. For Cl as an interstitial, or on a site beside an interstitial Rh atom, at the interface: in RPBE+D4, the program warns that its dispersion energy at its lowest form may not compare with other structures'. For Cl as an interstitial, or on a site beside an interstitial Rh atom, at the interface: in RPBE+D4, the program warns that its dispersion energy at its highest point along [-101] may not compare with other structures'.", "r²SCAN+rVV10": -5.21, "rev-vdW-DF2": -5.15, "RPBE+D4": -6.03}], "agreement": {"margin": 0.05, "all methods": {"on_each_member's_sign": {"agree": 8, "disagree": 0}, "on_each_pair's_order": {"agree": 26, "disagree": 1, "too_close_to_tell": 1}}, "rev-vdW-DF2 against r²SCAN+rVV10": {"on_each_member's_sign": {"agree": 8, "disagree": 0}, "on_each_pair's_order": {"agree": 26, "disagree": 1, "too_close_to_tell": 1}, "mean_difference": 0.0912, "mean_absolute_difference_as_percent_of_the_mean_size": 3.2, "mean_absolute_difference_in_changes_between_members_as_percent_of_their_mean_size": 4.4}, "RPBE+D4 against r²SCAN+rVV10": {"on_each_member's_sign": {"agree": 7, "disagree": 0}, "on_each_pair's_order": {"agree": 19, "disagree": 1, "too_close_to_tell": 1}, "mean_difference": -0.239, "mean_absolute_difference_as_percent_of_the_mean_size": 9.6, "mean_absolute_difference_in_changes_between_members_as_percent_of_their_mean_size": 16.2}}}]}